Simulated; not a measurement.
{"formula": "RbTiSe2S", "space_group": "P-1", "property": "orbital make-up of the electronic states", "method": {"name": "r²SCAN+rVV10, with Löwdin's projections of the states", "program": "our DFT code", "known_error": "In our tests on 61 crystals, our DFT code and VASP agreed within 0.05 eV on a centre and 1 point on a share nine times in ten, but another choice of orbitals often changes a share by 10 to 60% of itself, and typically moves a centre by 0.1 eV, or by 0.3 for an early metal's d and 0.7 for a metal's p."}, "notes": ["Our DFT code projects the states on free atoms' orbitals, made orthogonal by Löwdin's method, and our own script averages over energy, so counts and shares are approximate.", "A shell's centre is the mean energy of the middle 80% of its filled states, over all its element's atoms, and its marks are the means around their 10% and 90% points. Its count includes its share of the bonds, so a formally empty shell has one too.", "Energies are from the valence-band top, and states are counted down to −17 eV. A shell may have gaps between its marks, so its centre is a mean and needn't be a level. Weight in a distant band can pull a mark far out, and the centre too.", "The shares of the highest filled and the lowest empty state are means over any states that are degenerate with them. Those within 0.3 eV can differ, since a flatter band nearby can outweigh that state.", "The rest of the states lies in shells that aren't named, such as most elements' outer s, or in no orbital, as between the atoms. Most metals' empty p shells aren't projected on, so their neighbours' counts and shares take in part of that weight.", "These states are calculated without spin–orbit coupling, which would split Rb 4p and Se 4p."], "caution": "The crystal's structure or ground state is in some doubt; see the notes after the results.", "values": {"filled_shells": {"Rb 4p": {"electrons_per_atom": 6.0, "centre_eV": -10.77, "lower_mark_eV": -11.0, "upper_mark_eV": -10.7}, "Ti 3d": {"electrons_per_atom": 2.6, "centre_eV": -2.55, "lower_mark_eV": null, "upper_mark_eV": -1.3}, "Se 4p": {"electrons_per_atom": 4.6, "centre_eV": -2.27, "lower_mark_eV": -4.3, "upper_mark_eV": -0.7}, "S 3p": {"electrons_per_atom": 4.7, "centre_eV": -2.68, "lower_mark_eV": -3.9, "upper_mark_eV": -1.1}}, "shares_within_0.3_eV_of_the_valence_band_top_percent": {"Se 4p": 91, "Ti 3d": 3, "S 3p": 3, "the rest": 3}, "shares_within_0.3_eV_of_the_conduction_band_bottom_percent": {"Ti 3d": 82, "Se 4p": 9, "S 3p": 4, "the rest": 5}, "shares_of_the_highest_filled_state_percent": {"Se 4p": 92, "S 3p": 4, "Ti 3d": 2, "the rest": 2}, "shares_of_the_lowest_empty_state_percent": {"Ti 3d": 83, "Se 4p": 9, "S 3p": 3, "the rest": 5}}, "structure": {"cell": {"a": 6.408, "b": 6.434, "c": 7.959, "alpha": 92.83, "beta": 113.67, "gamma": 110.42}, "sites": [["Rb", "2i", 0.2395, 0.1641, 0.3915], ["Ti", "2i", 0.2178, 0.5121, 0.9357], ["Se", "2i", 0.1992, 0.6195, 0.6293], ["Se", "2i", 0.3354, 0.1966, 0.9702], ["S", "2i", 0.2168, 0.6653, 0.2057]], "relaxed_in": "r²SCAN+rVV10", "starting_structure": "a guess, made by putting other elements into another crystal's structure, and relaxing or resizing it with learned potentials"}, "ground_state": {"method": "r²SCAN+rVV10", "program": "our DFT code", "energy_above_hull_meV_per_atom": 14, "magnetic_order": "none"}, "notes_on_the_results": {"notes": ["Part of Ti 3d lies far down, among the s bands, which pull its lower mark down to −6.8 eV, so that isn't given as a value.", "The highest energy at which Rb 4p holds most of the states is −10.56 eV, and the next band begins 5.90 eV above that.", "The remaining notes are on the crystal's structure and ground state.", "The crystal's relaxation moved far from the starting structure.", "At its size, the gap in r²SCAN+rVV10 is typically 20 to 40% too narrow, by our tests, and can be under half the real one."]}, "run_times": {"this_property": ["Our DFT code, r²SCAN+rVV10 single point with density of states (10 atoms, 120 k-points, 880-point k-mesh for the density of states): 63 s on 16 vCPUs (Intel Xeon)."]}}